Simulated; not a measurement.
{"formula": "Ti4VIr5", "space_group": "Pmmm", "property": "Bader charges", "method": {"name": "r²SCAN, with Bader's analysis of the density", "program": "our DFT code", "known_error": "In our tests on over 100 crystals, our DFT code's and VASP's mean charges of an element differed by 0.01 e in the median, and by about 0.3 e at most, in perchlorates, where our DFT code's match a calculation with all the electrons."}, "notes": ["Sites are numbered by element in the order of the structure's list, and are given only where an element's atoms differ by 0.05 e or more.", "A Bader charge is not an oxidation state: in a salt it's usually smaller, and in an alloy it also counts how the atoms share the space.", "Our own script averages the atoms' charges, and gives any maximum of the density on a bond between two like atoms of a non-metal or metalloid to those atoms.", "Electrons between the atoms, as in an electride, count as an atom's unless the density has a maximum there.", "The values leave out spin–orbit coupling.", "The remaining notes are on the crystal's structure and ground state.", "r²SCAN can give a metal moments that are too large, or that the real one lacks, and can choose the wrong order."], "caution": "The crystal's structure or ground state is in some doubt; see the notes after the results.", "structure": {"cell": {"a": 2.899, "b": 5.9, "c": 17.086}, "sites": [["Ti", "4u", 0, 0.2288, 0.1974], ["Ti", "4u", 0, 0.2601, 0.3984], ["V", "2m", 0, 0.2848, 0], ["Ir", "1d", 0.5, 0, 0.5], ["Ir", "1h", 0.5, 0.5, 0.5], ["Ir", "2s", 0.5, 0, 0.0846], ["Ir", "2s", 0.5, 0, 0.308], ["Ir", "2t", 0.5, 0.5, 0.1083], ["Ir", "2t", 0.5, 0.5, 0.2901]], "relaxed_in": "r²SCAN", "starting_structure": "a guess, made by putting other elements into a known structure and scaling its cell"}, "values": {"mean_charges_e": {"Ti": 1.53, "V": 1.25, "Ir": -1.47}, "charges_of_unlike_sites_e": {"Ir1": -1.45, "Ir2": -1.58, "Ir3": -1.37, "Ir4": -1.57, "Ir5": -1.43, "Ir6": -1.49}, "mean_basin_volumes_Å3": {"Ti": 8.9, "V": 9.1, "Ir": 20.3}}, "ground_state": {"method": "r²SCAN", "program": "our DFT code", "energy_above_hull_meV_per_atom": 46, "magnetic_order": "ferromagnetic", "kind_of_order_is_decided_in_this_method": false}, "notes_on_the_results": {"notes": ["The remaining notes are on the crystal's structure and ground state.", "The crystal's relaxation began in space group P4/mmm with 10 atoms in the primitive cell, and didn't keep that symmetry.", "The magnetic order is undecided, since the lowest states are too close to rank with confidence."]}, "run_times": {"this_property": ["Our DFT code, r²SCAN single point with Bader charges (40 atoms, 144 k-points, spin-polarised): 6.0 min on 16 vCPUs (AMD EPYC)."]}}